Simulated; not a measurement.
{"material": "P-4m2 Si₃Ge(112) [diamond structure (110)] on Fm-3m CsH(110)", "family": "junctions of semiconductors and insulators", "design": {"substrate": "CsH", "film": "Si3Ge", "fit": 1}, "method": "One abrupt interface between two stoichiometric slabs in vacuum, at 0 K, with the film strained to the substrate. Indices are on the axes of each space group's standard setting. Each crystal was relaxed beforehand in r²SCAN+rVV10 in VASP. The learned potential PET-MAD ranked its faces and endings, and with D3 chose the arrangement, and but for magnetic metals and some other magnets set the film's thinning and inner displacements and each slab's far face, which DFT holds as they are. r²SCAN+rVV10 in our DFT code (PAW, 480 eV, dipole correction) relaxed up to 6 Å on each side of the interface, and the same atoms of each slab alone, for up to three pairs of endings. The values are those of the pair with the highest work of separation less the cost of its two cuts, which is the potential's less what the bare slabs gain in DFT. Band edges are those of the unstrained bulk crystals in HSE06, plus any spin–orbit shift from r²SCAN in VASP, lined up by the atoms' potentials in each slab's middle, and followed to the interface along any field there.", "check_against_measurements": {"summary": "The valence offsets were compared with published measurements on 103 pairs, whatever face was measured, and the conduction offsets on 40, many of them derived from measured gaps. They were 0.91 and 0.93 eV off (root mean square). Half of the valence offsets were within 0.38 eV, but 19 missed by over 1 eV, and the worst by 3.9 eV. Sorted afterwards, those with a face that is said to be made neutral by a partly filled plane, or with a warning of a field, did no better than predicting no change, and those with a gap of over 6 eV were about 1.2 eV off. The work and the dipole are unchecked. About a fifth of the library was added after this comparison: most of its magnets, ordered alloys and semimetals, every crystal of over 24 atoms, and those with Pr, Nd or a noble gas.", "properties": {"valence offset": {"bar": "missed, with a mean error in a change of 0.92 eV, against a bar of 0.35 and 1.76 for predicting no change", "least_change_taken_as_resolved": "0.95 eV"}, "conduction offset": {"bar": "missed, with a mean error in a change of 0.70 eV, against a bar of 0.35 and 1.42 for predicting no change", "least_change_taken_as_resolved": "0.95 eV"}}}, "known_limit": "Our DFT code often warns that a k-mesh, which is shifted off Γ, lacks the crystal's symmetry. For 107 bulk crystals with that warning, the HSE06 gaps were within 0.1 eV of VASP's. Its effect on the slabs is untested.", "warnings": ["Si₃Ge is a small ordered cell, which stands for a crystal whose mixed atoms are usually disordered. Its gap and band edges may differ from a random one's by a few tenths of an eV.", "Nothing tests how far the two crystals would react in time, or whether this interface could be grown. Other faces, endings or oxygen contents can give very different values."], "caution": "Some of these results are doubtful; see the notes after them.", "substrate": {"formula": "CsH", "space_group": "Fm-3m", "lattice_lengths_A": [6.315, 6.315, 6.315], "face": "(110)", "cells_in_the_ending": 1, "outer_planes_before_relaxing": "CsH, CsH at 2.2 Å", "on_the_relaxed_bare_face": "each element's outermost atom lies at a depth of 0.0 Å for Cs and 0.2 Å for H", "hse06_gap_eV": 3.22, "r2scan_rvv10_gap_without_spin_orbit_coupling_eV": 2.56, "spin_orbit_coupling_included": true, "bare_ionisation_energy_eV": 3.54, "bare_electron_affinity_eV": 0.32}, "film": {"formula": "Si3Ge", "space_group": "P-4m2", "lattice_lengths_A": [3.868, 3.868, 5.496], "face": "(112)", "cells_in_the_ending": 1, "outer_planes_before_relaxing": "Si₃Ge, Si₃Ge at 2.0 Å", "on_the_relaxed_bare_face": "each element's outermost atom lies at a depth of 0.0 Å for Ge and 0.3 Å for Si", "note": "The lattice lengths are the unstrained crystal's, and the bare levels the strained film's.", "hse06_gap_eV": 0.82, "r2scan_rvv10_gap_without_spin_orbit_coupling_eV": 0.47, "spin_orbit_coupling_included": true, "bare_ionisation_energy_eV": 5.23, "bare_electron_affinity_eV": 4.41}, "fit": "2 cells of Si₃Ge(112) on 3 of CsH(110), with [11-1] along [1-1-2], in 84.6 Å² and 158 atoms; the film is strained by +0.0% and −0.3% in the plane and +0.1% along its normal", "values": {"valence_offset_eV": 1.71, "conduction_offset_eV": -0.68, "work_of_separation_J_per_m2": 1.08, "shortest_distance_across_A": 1.52, "interface_dipole_eV": 3.41, "alignment": "straddling (type I), with the lower conduction edge in Si₃Ge and the higher valence edge in Si₃Ge"}, "standard_errors": {}, "definitions": {"valence_offset_eV": "The film's valence edge less the substrate's.", "conduction_offset_eV": "The film's conduction edge less the substrate's.", "work_of_separation_J_per_m2": "The energy to part the interface into two relaxed slabs, with the film still strained.", "shortest_distance_across_A": "The shortest distance between an atom of the substrate and one of the film.", "interface_dipole_eV": "How far joining raises the film's levels against the substrate's, from where a common vacuum level puts them."}, "search": ["the learned potential PET-MAD, with D3's dispersion, relaxed 32 placings, and has a work of separation of 1.06 J/m² for this one", "CsH ends, before relaxing and in one cell of its face, in CsH, CsH at 2.2 Å", "Si₃Ge ends, before relaxing and in one cell of its face, in Si₃Ge, Si₃Ge at 2.0 Å", "Si₃Ge's indices are on its ordered cell's axes, and its (112) is the (110) face of its parent diamond structure", "the far face of Si₃Ge, away from the interface, is capped with hydrogen, which the count of atoms includes"], "other_endings": [], "bonding": "shortest distance across 1.52 Å (Si–H, the film's atom first); contacts within 1.17 times their covalent radii and 0.7 Å of both atoms' shortest: Si–H 2.4 per nm² at 1.52–1.53 Å, Si–Cs 4.7 per nm² at 3.45–3.98 Å, Ge–Cs 4.7 per nm² at 3.48–4.12 Å", "structure": {"cell_A": [[4.465, 6.315, 0.0], [-8.93, 6.315, 0.0], [0.0, 0.0, 57.6]], "symbols": "Cs H Cs H Cs H Cs H Cs H Cs H Cs H Cs H Cs H Cs H Cs H Cs H Cs H Cs H Cs H Cs H Cs H Cs H Cs H Cs H Cs H Cs H Cs H Cs H Cs H Cs H Cs H Si Ge Si Si Si Ge Si Si Si Ge Si Si Si Ge Si Si Si Ge Si Si Si Ge Si Si Si Ge Si Si Si Ge Si Si Si Ge Si Si Si Ge Si Si Si Ge Si Si Si Ge Si Si H H H H Si Ge Si Si Si Ge Si Si Si Ge Si Si Si Ge Si Si Si Ge Si Si Si Ge Si Si Si Ge Si Si Si Ge Si Si Si Ge Si Si Si Ge Si Si Si Ge Si Si Si Ge Si Si H H H H", "substrate_atoms": 54, "positions_from_the_learned_potential_A": [[-4.47, 6.31, 7.19], [-4.47, 9.47, 7.38], [-2.22, 9.48, 9.42], [-2.24, 6.32, 9.29], [-4.47, 6.31, 11.66], [-4.47, 9.47, 11.66], [-2.23, 9.47, 13.89], [-2.23, 6.31, 13.89], [-4.47, 6.31, 16.13], [-4.47, 9.47, 16.13], [-2.23, 9.47, 18.36], [-2.23, 6.31, 18.36], [-4.5, 6.33, 20.59], [-4.55, 9.46, 20.6], [-2.33, 9.43, 22.75], [-2.28, 6.3, 22.86], [-4.66, 5.49, 25.28], [-4.55, 8.85, 26.61], [4.46, 6.31, 7.19], [-0.0, 3.15, 7.38], [-6.69, 9.48, 9.42], [-6.7, 6.32, 9.29], [-0.0, 0.0, 11.66], [-0.0, 3.16, 11.66], [2.23, 3.16, 13.89], [-6.7, 6.31, 13.89], [-0.0, 0.0, 16.13], [0.0, 3.16, 16.13], [2.23, 3.16, 18.36], [-6.7, 6.31, 18.36], [-8.87, 6.31, 20.51], [0.22, 3.15, 20.82], [-6.43, 9.5, 22.9], [-6.72, 6.41, 22.87], [-0.17, 0.91, 24.87], [0.92, 2.73, 26.75], [-0.0, 6.31, 7.19], [-0.0, 9.47, 7.38], [-2.22, 3.16, 9.42], [2.23, 6.32, 9.29], [-0.0, 6.31, 11.66], [-0.0, 9.47, 11.66], [-2.23, 3.16, 13.89], [2.23, 6.31, 13.89], [-0.0, 6.31, 16.13], [-4.47, 3.16, 16.13], [-2.23, 3.16, 18.36], [2.23, 6.31, 18.36], [0.01, 6.36, 20.64], [-0.07, 9.51, 20.56], [-2.32, 3.29, 22.6], [2.34, 6.25, 22.7], [0.27, 6.44, 25.03], [-0.04, 9.09, 24.16], [-4.07, 8.41, 49.18], [-1.86, 9.27, 49.17], [-4.1, 6.08, 49.15], [-6.32, 5.32, 49.15], [-2.98, 5.27, 47.26], [-5.2, 9.24, 47.26], [-7.44, 6.08, 47.23], [-0.73, 8.48, 47.23], [-6.33, 5.27, 45.33], [-4.09, 6.09, 45.32], [-1.85, 9.23, 45.3], [-4.08, 8.48, 45.29], [-0.75, 8.43, 43.39], [-7.44, 6.09, 43.38], [-5.21, 9.23, 43.37], [-2.97, 5.31, 43.36], [-4.09, 8.43, 41.45], [-1.85, 9.25, 41.44], [-4.09, 6.08, 41.43], [-6.32, 5.32, 41.41], [-2.97, 5.28, 39.51], [-5.2, 9.26, 39.5], [-7.43, 6.09, 39.49], [-0.73, 8.49, 39.47], [-6.32, 5.29, 37.57], [-4.07, 6.11, 37.56], [-1.85, 9.25, 37.54], [-4.07, 8.49, 37.53], [-0.73, 8.46, 35.63], [-7.42, 6.11, 35.61], [-5.19, 9.26, 35.6], [-2.95, 5.34, 35.59], [-4.07, 8.46, 33.69], [-1.83, 9.28, 33.67], [-4.07, 6.11, 33.66], [-6.3, 5.35, 33.65], [-2.98, 5.31, 31.74], [-5.16, 9.27, 31.7], [-7.42, 6.12, 31.74], [-0.71, 8.51, 31.71], [-6.45, 5.38, 29.73], [-4.17, 6.1, 29.79], [-1.85, 9.35, 29.82], [-4.03, 8.5, 29.72], [-0.53, 8.52, 28.11], [-7.39, 5.94, 27.6], [-5.22, 9.39, 27.88], [-2.74, 5.05, 28.24], [-4.79, 8.92, 50.39], [-1.1, 8.76, 50.41], [-3.42, 5.56, 50.38], [-7.02, 5.83, 50.36], [0.4, 5.25, 49.18], [2.6, 6.11, 49.17], [0.36, 2.92, 49.15], [-1.85, 2.17, 49.15], [1.49, 2.11, 47.26], [-0.73, 6.09, 47.26], [-2.98, 2.92, 47.23], [3.73, 5.32, 47.23], [-1.87, 2.11, 45.33], [0.37, 2.93, 45.32], [2.61, 6.08, 45.3], [0.38, 5.32, 45.29], [3.71, 5.27, 43.39], [-2.97, 2.93, 43.38], [-0.75, 6.07, 43.37], [1.49, 2.16, 43.36], [0.37, 5.28, 41.45], [2.61, 6.09, 41.44], [0.38, 2.92, 41.43], [-1.85, 2.16, 41.41], [1.49, 2.13, 39.51], [-0.73, 6.1, 39.5], [-2.97, 2.93, 39.49], [3.73, 5.33, 39.47], [-1.85, 2.13, 37.57], [0.39, 2.95, 37.56], [2.62, 6.1, 37.54], [0.39, 5.34, 37.53], [3.74, 5.3, 35.63], [-2.95, 2.96, 35.61], [-0.72, 6.1, 35.6], [1.51, 2.19, 35.59], [0.39, 5.31, 33.69], [2.63, 6.12, 33.67], [0.4, 2.95, 33.66], [-1.83, 2.19, 33.65], [1.51, 2.14, 31.76], [-0.71, 6.11, 31.72], [-2.95, 2.95, 31.69], [3.77, 5.35, 31.71], [-1.88, 2.16, 29.72], [0.4, 2.91, 29.8], [2.71, 6.1, 29.76], [0.53, 5.28, 29.84], [3.58, 5.41, 27.7], [-2.72, 2.77, 27.49], [-0.89, 6.29, 28.35], [-7.33, 8.35, 27.92], [-0.32, 5.76, 50.39], [3.37, 5.6, 50.41], [1.05, 2.4, 50.38], [-2.56, 2.67, 50.36]], "relaxed_positions_A": [[-4.47, 6.31, 7.19], [-4.47, 9.47, 7.38], [-2.22, 9.48, 9.42], [-2.24, 6.32, 9.29], [-4.47, 6.31, 11.66], [-4.47, 9.47, 11.66], [-2.23, 9.47, 13.89], [-2.23, 6.31, 13.89], [-4.47, 6.31, 16.13], [-4.47, 9.47, 16.13], [-2.23, 9.47, 18.36], [-2.23, 6.31, 18.36], [-4.53, 6.4, 20.69], [-4.49, 9.54, 20.84], [-2.61, 9.68, 23.57], [-2.26, 6.46, 22.92], [-4.39, 5.9, 25.4], [-4.47, 8.75, 26.57], [4.46, 6.31, 7.19], [-0.0, 3.15, 7.38], [-6.69, 9.48, 9.42], [-6.7, 6.32, 9.29], [0.0, 0.0, 11.66], [0.0, 3.16, 11.66], [2.23, 3.16, 13.89], [-6.7, 6.31, 13.89], [0.0, 0.0, 16.13], [0.0, 3.16, 16.13], [2.23, 3.16, 18.36], [-6.7, 6.31, 18.36], [-8.83, 6.34, 20.54], [0.23, 3.23, 20.83], [-6.53, 9.68, 23.08], [-6.7, 6.53, 22.97], [-0.21, 0.92, 24.74], [0.9, 2.67, 26.61], [-0.0, 6.31, 7.19], [-0.0, 9.47, 7.38], [-2.22, 3.16, 9.42], [2.23, 6.32, 9.29], [0.0, 6.31, 11.66], [0.0, 9.47, 11.66], [-2.23, 3.16, 13.89], [2.23, 6.31, 13.89], [0.0, 6.31, 16.13], [-4.47, 3.16, 16.13], [-2.23, 3.16, 18.36], [2.23, 6.31, 18.36], [-0.04, 6.48, 20.6], [0.02, 9.58, 20.44], [-2.35, 3.42, 22.5], [2.34, 6.4, 22.57], [0.33, 6.68, 24.73], [0.01, 9.48, 24.28], [-4.12, 8.31, 49.08], [-1.91, 9.16, 49.07], [-4.15, 5.97, 49.05], [-6.37, 5.22, 49.05], [-3.03, 5.17, 47.16], [-5.25, 9.14, 47.16], [-7.49, 5.98, 47.14], [-0.78, 8.37, 47.13], [-6.38, 5.16, 45.23], [-4.14, 5.99, 45.22], [-1.9, 9.13, 45.2], [-4.13, 8.37, 45.19], [-0.8, 8.32, 43.29], [-7.49, 5.98, 43.28], [-5.26, 9.13, 43.27], [-3.02, 5.21, 43.26], [-4.14, 8.33, 41.35], [-1.9, 9.15, 41.34], [-4.14, 5.98, 41.33], [-6.37, 5.22, 41.32], [-3.02, 5.18, 39.41], [-5.25, 9.15, 39.4], [-7.48, 5.98, 39.39], [-0.78, 8.38, 39.37], [-6.37, 5.19, 37.47], [-4.12, 6.0, 37.46], [-1.9, 9.15, 37.45], [-4.12, 8.39, 37.43], [-0.78, 8.35, 35.53], [-7.47, 6.01, 35.52], [-5.24, 9.16, 35.5], [-3.0, 5.24, 35.49], [-4.12, 8.36, 33.59], [-1.88, 9.18, 33.57], [-4.12, 6.01, 33.56], [-6.35, 5.25, 33.55], [-3.01, 5.2, 31.63], [-5.24, 9.18, 31.63], [-7.49, 6.02, 31.64], [-0.74, 8.39, 31.61], [-6.54, 5.3, 29.61], [-4.28, 6.04, 29.71], [-1.93, 9.28, 29.75], [-4.11, 8.42, 29.66], [-0.48, 8.25, 28.3], [-7.47, 5.81, 27.44], [-5.24, 9.28, 27.78], [-2.74, 4.89, 28.39], [-4.84, 8.81, 50.29], [-1.15, 8.66, 50.31], [-3.47, 5.45, 50.28], [-7.07, 5.73, 50.27], [0.35, 5.15, 49.08], [2.55, 6.0, 49.07], [0.31, 2.81, 49.05], [-1.9, 2.06, 49.05], [1.44, 2.01, 47.16], [-0.78, 5.98, 47.16], [-3.03, 2.82, 47.14], [3.68, 5.21, 47.13], [-1.92, 2.01, 45.23], [0.32, 2.83, 45.22], [2.56, 5.97, 45.2], [0.33, 5.22, 45.19], [3.66, 5.16, 43.29], [-3.02, 2.82, 43.28], [-0.8, 5.97, 43.27], [1.44, 2.05, 43.26], [0.32, 5.17, 41.35], [2.56, 5.99, 41.34], [0.33, 2.82, 41.33], [-1.9, 2.06, 41.32], [1.44, 2.02, 39.41], [-0.78, 6.0, 39.4], [-3.02, 2.83, 39.39], [3.68, 5.22, 39.37], [-1.9, 2.03, 37.47], [0.34, 2.85, 37.46], [2.57, 5.99, 37.45], [0.34, 5.23, 37.43], [3.69, 5.19, 35.53], [-3.0, 2.85, 35.52], [-0.77, 6.0, 35.5], [1.46, 2.08, 35.49], [0.34, 5.2, 33.59], [2.58, 6.02, 33.57], [0.35, 2.85, 33.56], [-1.88, 2.09, 33.55], [1.45, 2.04, 31.65], [-0.74, 5.99, 31.6], [-2.97, 2.84, 31.6], [3.7, 5.25, 31.6], [-1.88, 2.0, 29.67], [0.39, 2.79, 29.65], [2.68, 5.95, 29.59], [0.48, 5.18, 29.71], [3.5, 5.29, 27.48], [-2.83, 2.69, 27.46], [-0.78, 5.98, 27.91], [-7.36, 8.23, 27.76], [-0.37, 5.66, 50.29], [3.32, 5.5, 50.31], [1.0, 2.3, 50.28], [-2.61, 2.57, 50.27]], "largest_force_eV_per_A": 0.055}, "notes_on_the_results": {"warnings": ["Alone, the slab of Si₃Ge has states deep in its gap, as a face that isn't fully reconstructed does. Its bare levels, the dipole and the work may therefore be far from a real surface's, and so may the line-up where the crystals hardly bond.", "The joined cell has rearranged, moving an atom of H in CsH by 1.9 Å, and another search could end elsewhere.", "The crystals have begun to react or mix, and the values include that. These atoms have lost at least half of their shortest bonds to their own crystal, and are bonded to the other: 2 H of CsH (from Cs to Si)."]}, "run_times": ["structure search with the learned potential PET-MAD and D3 (158 atoms): 613 s on 16 vCPUs (AMD EPYC).", "r²SCAN+rVV10 potentials and edges of a bulk crystal in our DFT code, 2 runs (2 to 4 atoms): 3 to 4 s each on 16 vCPUs (AMD EPYC).", "HSE06 band edges of a bulk crystal in our DFT code, 2 runs (2 to 4 atoms): 4 to 7 s each on 16 vCPUs (AMD EPYC).", "r²SCAN+rVV10 relaxation of a slab in our DFT code, 3 runs (54 to 158 atoms): 18 to 296 s each on 16 vCPUs (AMD EPYC).", "r²SCAN+rVV10 single point of a slab in our DFT code, 3 runs (54 to 158 atoms): 22 to 114 s each on 16 vCPUs (AMD EPYC)."]}